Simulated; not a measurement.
{"formula": "PbThF6", "space_group": "P2/c", "property": "effective masses", "method": {"name": "r²SCAN+rVV10 without spin–orbit coupling or phonons, as the bare bands' conductivity masses, averaged over each edge's carriers at 300 K", "program": "The DFT code and BoltzTraP2 26.3.1", "known_error": "We have no test on the bands of thorium, whose masses depend strongly on the functional."}, "notes": ["By the lengths of its bonds it only just counts as layered, so the mass within its layers needn't be that of separate sheets.", "A carrier's mass is the harmonic mean over directions.", "The distance to the next band is the least at one k-point, among the states within 0.1 eV of the edge.", "In reality an actinide's 5f bands are much changed by spin–orbit coupling and by correlation, which are left out, so the figures for any edge that is made of them are only a rough guide.", "Coordinates of k are in the reciprocal axes of the conventional cell.", "The remaining notes are on the crystal's structure and ground state.", "Without spin–orbit coupling, the gap in r²SCAN+rVV10 of a halide of Tl or Pb is typically about 10% too narrow.", "With spin–orbit coupling a gap in r²SCAN+rVV10 is usually too narrow, so it needn't be nearer the real one than the gap without."], "caution": "The crystal's structure or ground state is in some doubt; see the notes after the results.", "values": {"electron_mass_mₑ": 1.6, "electron_masses_by_direction_mₑ": {"at 5° from c": 1.2, "along b": 1.7, "at 5° from the normal to the bc plane": 2.0}, "electron_mass_within_layers_mₑ": 1.5, "electron_density_of_states_mass_mₑ": 2.2, "effective_density_of_conduction_states_at_300_K_per_cm3": 8.2e+19, "conduction_bottom_at": "zone-boundary point k = (0.5, 0, 0)", "distance_to_the_next_conduction_band_eV": 0.0, "hole_mass_mₑ": 1.8, "hole_masses_by_direction_mₑ": {"at 14° from the normal to the bc plane": 0.93, "along b": 3.1, "at 14° from c": 4.0}, "hole_mass_within_layers_mₑ": 1.5, "hole_density_of_states_mass_mₑ": 2.1, "effective_density_of_valence_states_at_300_K_per_cm3": 7.7e+19, "valence_top_at": "zone-boundary point k = (0.5, 0.5, 0)", "distance_to_the_next_valence_band_eV": 0.16}, "structure": {"cell": {"a": 6.878, "b": 5.253, "c": 8.007, "beta": 120.6}, "sites": [["Pb", "2e", 0, 0.0164, 0.25], ["Th", "2f", 0.5, 0.4716, 0.25], ["F", "4g", 0.181, 0.3266, 0.6968], ["F", "4g", 0.2434, 0.1588, 0.0839], ["F", "4g", 0.3872, 0.2881, 0.4668]], "relaxed_in": "r²SCAN+rVV10", "starting_structure": "a guess, made by putting other elements into another crystal's structure, and relaxing or resizing it with learned potentials"}, "ground_state": {"method": "r²SCAN+rVV10", "program": "dft", "energy_above_hull_meV_per_atom": 46, "magnetic_order": "none"}, "notes_on_the_results": {"notes": ["The remaining notes are on the crystal's structure and ground state.", "The crystal lies 46 meV per atom above another structure of this formula, one from our own calculations in space group Pc."]}, "run_times": {"this_property": ["r²SCAN+rVV10 single point with band energies, 5 runs (16 atoms, 36 k-points): from 8 s (bands at 64 k-points) to 19 s (bands at 320 k-points) on 16 vCPUs (AMD EPYC), summing to 66 s.", "BoltzTraP2, band interpolation and Boltzmann transport (16 atoms, 12 bands, 568 irreducible k-points): 9 s on 4 vCPUs (AMD EPYC).", "Together these used 18 vCPU-minutes."]}}